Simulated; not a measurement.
{"formula": "Rb3TiF8", "space_group": "Cmcm", "property": "refractive index and optical absorption", "method": {"name": "r²SCAN by independent particles, moved to HSE06's gap, without excitons, local fields, phonons or spin–orbit coupling", "program": "dft", "known_error": "We have no test on magnets, and in our tests on 54 other crystals with direct gaps over 1.2 eV, it missed the refractive index measured below the gap by 3% on average."}, "notes": ["In a magnet one shift for all transitions is crude, and those within an ion's own shell, which colour many such crystals, are missing.", "The onsets share the error of HSE06's gap. We have no test on such magnets, and in our tests on 44 magnetic insulators of 3d metals HSE06 missed the measured gap by 0.7 eV on average.", "Coordinates of k are in the reciprocal axes of the conventional cell.", "The remaining notes are on the crystal's structure and ground state.", "Where the moments lie on non-metals, the gap in r²SCAN can be far narrower than a hybrid functional's.", "r²SCAN can choose the wrong magnetic order, or give one to a crystal that really has none."], "caution": "Some of these results are doubtful; see the notes after them.", "values": {"refractive_index_at_long_wavelengths": 1.46, "electronic_permittivity": 2.14, "refractive_index_at_589_nm": 1.48, "refractive_index_at_589_nm_by_polarisation": {"along a": 1.44, "along b": 1.55, "along c": 1.44}, "birefringence_at_long_wavelengths": 0.095, "birefringence_at_589_nm": 0.109, "abbe_number": 47, "onset_of_direct_absorption_at_1_per_μm_eV": 5.15, "onset_above_band_gap_eV": 0.68, "onset_of_direct_absorption_at_10_per_μm_eV": 5.61, "direct_absorption_at_589_nm_per_μm": 0, "efficiency_of_an_ideal_solar_cell_0.5_μm_thick_by_direct_absorption_percent": 0.0}, "structure": {"cell": {"a": 8.239, "b": 16.106, "c": 6.836}, "sites": [["Rb", "4c", 0, 0.1931, 0.25], ["Rb", "8g", 0.2507, 0.4223, 0.25], ["Ti", "4c", 0, 0.6677, 0.25], ["F", "8f", 0, 0.0595, 0.4841], ["F", "8f", 0, 0.3377, 0.0253], ["F", "8g", 0.1583, 0.7512, 0.25], ["F", "8g", 0.1641, 0.5873, 0.25]], "relaxed_in": "r²SCAN", "starting_structure": "a guess, made by putting other elements into another crystal's structure, and relaxing or resizing it with learned potentials"}, "ground_state": {"method": "r²SCAN", "program": "dft", "energy_above_hull_meV_per_atom": 33, "magnetic_order": "ferromagnetic", "kind_of_order_is_decided_in_this_method": false}, "notes_on_the_results": {"notes": ["Every transition is moved up by 1.97 eV, which makes the least direct gap 4.46 eV, as in HSE06. That is also its band gap.", "The transition across r²SCAN's least direct gap, at the zone-boundary point k = (0, 1, 0), is forbidden or nearly so: its Kane energy 2|p|²/m is under 0.01 eV. The first transition at that point whose mean Kane energy is 1 eV or more lies 1.39 eV higher.", "Direct absorption that is under 1 per μm, but can still matter in a thick piece, begins at the least direct gap of 4.46 eV.", "Some polarisation reaches 1 per μm at 4.70 eV, but from 6.17 to 7.08 eV none does, and only at 7.11 eV do they all. By axis, it is first reached at 7.09 eV along a, 4.70 eV along b and 5.17 eV along c. In between, the strongest absorption falls back to 0.00 per μm, at 4.92 eV.", "Up to 11 eV, the mean ε₂, smoothed by 0.1 eV, has peaks of 2.6 at 5.8 eV, 4.6 at 8.2 eV, 1.0 at 9.0 eV and 3.1 at 10.7 eV.", "A weaker band lies below the main absorption, and the onset at 1 per μm may be either's.", "The remaining notes are on the crystal's structure and ground state.", "The magnetic order is undecided, since the lowest states are too close to rank with confidence.", "The gap depends on the order: in r²SCAN and on the same k-points, another state, with opposed spins and no net moment, has a gap that is 0.11 eV wider."]}, "run_times": {"this_property": ["HSE06 single point with band energies (24 atoms, 3×3×3 k-mesh, bands at 5 k-points, spin-polarised): 70 s on 16 vCPUs (Intel Xeon).", "r²SCAN single point with independent-particle optics (24 atoms, 90 k-points, 195 bands, k·p interpolation between the k-points, spin-polarised): 94 s on 16 vCPUs (Intel Xeon).", "r²SCAN single point with independent-particle optics (24 atoms, 90 k-points, 1 k-point for the optics, 48 empty bands, spin-polarised): 68 s on 16 vCPUs (Intel Xeon).", "Together these used 62 vCPU-minutes."]}}